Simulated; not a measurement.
{"material": "amorphous Si₅₈Al₂₄Y₁₈ oxide", "family": "silicate, aluminate and oxynitride glasses", "design": {"Al": 24, "Mg": 0, "Sr": 0, "La": 0, "Y": 18, "Sc": 0, "Ta": 0, "Ti": 0, "nitrogen": 0}, "nominal_atomic_percent": {"Si": 20.79, "Al": 8.6, "Y": 6.45, "O": 64.16}, "method": "One small cell of this glass, which a learned potential quenched from the melt. r²SCAN in the DFT code relaxed the atoms without spin, in a cell whose volume the potential had set, and HSE06 was run on the result. A gap lies between a cell's highest filled and lowest empty levels at Γ, so tail and defect states count. The formation energy is from the elements' crystals and O₂ and N₂ molecules, with no correction. The quench is many orders of magnitude faster than any real melt's, and the glass has no hydrogen or pores, so a deposited film may be denser or lighter. This composition may crystallise or unmix when it is really melted.", "check_against_measurements": "None of these values has been checked against measurements.", "atoms_in_the_cell": {"Al": 7, "O": 52, "Si": 17, "Y": 5}, "shows_crystalline_order": false, "formation_energy_ev_per_atom": -3.09, "r2scan_gap_ev": 4.572, "hse06_gap_ev": 5.684, "relaxation": {"converged": true, "steps": 9, "energy_change_ev": -0.142, "largest_force_left_ev_per_angstrom": 0.021}, "structure_from_the_learned_potential": {"cubic_cell_side_angstrom": 10.411, "positions_angstrom": {"Al": [[6.375, 0.076, 6.288], [8.61, 6.42, 8.988], [2.551, 3.749, 3.304], [4.351, 7.634, 1.388], [2.216, 9.295, 10.393], [4.937, 1.926, 4.246], [7.749, 9.403, 8.764]], "O": [[2.331, 4.852, 7.283], [4.951, 5.686, 8.225], [1.064, 3.826, 9.559], [1.387, 9.344, 8.871], [9.252, 9.412, 7.817], [4.532, 5.945, 1.184], [2.931, 0.351, 0.63], [1.99, 2.276, 7.505], [8.79, 7.986, 1.671], [10.155, 7.153, 8.611], [7.974, 0.287, 9.921], [8.678, 4.088, 3.656], [9.065, 2.797, 0.057], [7.933, 0.783, 6.432], [0.611, 7.234, 3.184], [5.897, 8.359, 1.986], [5.909, 4.134, 10.342], [3.018, 2.817, 1.909], [10.042, 9.672, 3.043], [7.353, 7.013, 3.61], [2.697, 5.444, 3.301], [3.253, 7.973, 2.758], [3.617, 3.07, 4.602], [10.307, 1.12, 5.866], [2.705, 9.759, 5.351], [7.394, 7.755, 9.272], [0.15, 4.061, 1.69], [1.002, 8.57, 1.029], [8.285, 7.658, 5.937], [3.393, 7.846, 7.234], [5.421, 7.305, 5.443], [8.656, 3.234, 6.676], [6.586, 2.358, 4.037], [6.782, 9.358, 4.86], [6.142, 3.461, 7.752], [9.721, 1.512, 8.417], [10.33, 0.643, 0.649], [9.587, 1.824, 2.881], [1.625, 0.82, 2.819], [9.274, 5.338, 10.172], [3.716, 3.512, 9.05], [6.139, 4.446, 2.715], [4.253, 0.792, 2.983], [2.462, 7.167, 5.068], [4.962, 0.73, 5.541], [7.104, 6.172, 1.106], [0.753, 8.508, 6.519], [6.735, 4.579, 5.413], [7.822, 5.495, 7.737], [3.75, 8.316, 10.309], [0.958, 3.349, 4.028], [6.225, 9.616, 7.796]], "Si": [[0.086, 0.661, 2.266], [10.027, 3.394, 3.079], [5.172, 4.189, 8.883], [2.348, 8.414, 6.166], [2.183, 6.93, 3.465], [9.237, 1.278, 9.961], [9.192, 1.725, 6.904], [0.215, 8.57, 8.124], [10.314, 8.276, 2.123], [5.887, 5.098, 1.244], [7.081, 3.883, 3.931], [6.968, 7.663, 5.052], [3.01, 1.221, 1.947], [7.295, 7.456, 2.051], [2.206, 3.63, 8.354], [7.374, 4.219, 6.925], [10.133, 4.056, 0.082]], "Y": [[3.921, 5.671, 6.186], [4.576, 9.281, 4.126], [9.305, 9.502, 5.458], [5.119, 7.832, 8.619], [2.007, 1.601, 5.569]]}}, "structure_relaxed_by_dft": {"cubic_cell_side_angstrom": 10.411, "positions_angstrom": {"Al": [[6.348, 0.09, 6.299], [8.647, 6.417, 9.014], [2.524, 3.732, 3.284], [4.353, 7.608, 1.389], [2.246, 9.317, 10.37], [4.918, 1.939, 4.233], [7.74, 9.404, 8.758]], "O": [[2.325, 4.795, 7.296], [4.948, 5.684, 8.19], [1.058, 3.799, 9.567], [1.431, 9.357, 8.843], [9.267, 9.427, 7.835], [4.546, 5.925, 1.171], [2.962, 0.378, 0.585], [2.029, 2.235, 7.567], [8.797, 8.008, 1.6], [10.188, 7.177, 8.663], [7.957, 0.294, 9.902], [8.675, 4.08, 3.62], [9.046, 2.81, 0.066], [7.929, 0.757, 6.464], [0.602, 7.203, 3.109], [5.897, 8.326, 2.008], [5.961, 4.171, 10.31], [3.022, 2.842, 1.878], [10.047, 9.655, 3.04], [7.476, 7.094, 3.628], [2.695, 5.435, 3.333], [3.244, 7.953, 2.75], [3.582, 3.05, 4.593], [10.296, 1.116, 5.886], [2.695, 9.764, 5.337], [7.391, 7.748, 9.259], [0.19, 4.017, 1.704], [1.018, 8.605, 1.007], [8.192, 7.675, 6.031], [3.388, 7.847, 7.202], [5.389, 7.301, 5.309], [8.648, 3.213, 6.664], [6.575, 2.374, 4.1], [6.764, 9.376, 4.864], [6.136, 3.465, 7.72], [9.719, 1.529, 8.427], [10.297, 0.64, 0.648], [9.579, 1.804, 2.899], [1.623, 0.832, 2.763], [9.319, 5.355, 10.217], [3.736, 3.515, 9.081], [6.129, 4.421, 2.717], [4.237, 0.808, 2.963], [2.39, 7.184, 5.057], [4.94, 0.728, 5.52], [7.124, 6.158, 1.147], [0.741, 8.515, 6.531], [6.798, 4.623, 5.409], [7.859, 5.46, 7.784], [3.764, 8.311, 10.313], [0.946, 3.337, 4.047], [6.213, 9.598, 7.788]], "Si": [[0.081, 0.652, 2.259], [10.028, 3.366, 3.083], [5.184, 4.193, 8.87], [2.323, 8.43, 6.151], [2.166, 6.917, 3.451], [9.211, 1.294, 9.963], [9.184, 1.715, 6.922], [0.22, 8.585, 8.145], [10.321, 8.287, 2.082], [5.91, 5.086, 1.24], [7.091, 3.886, 3.94], [6.948, 7.677, 5.056], [3.004, 1.241, 1.91], [7.325, 7.459, 2.06], [2.221, 3.604, 8.403], [7.395, 4.225, 6.93], [10.138, 4.047, 0.101]], "Y": [[3.828, 5.699, 6.205], [4.593, 9.297, 4.09], [9.256, 9.487, 5.508], [5.13, 7.821, 8.628], [2.003, 1.613, 5.632]]}}, "run_times": ["a learned potential's quench at 7 K/ps in LAMMPS, 4 melts to a run, 4 runs (399 atoms): 3,519 to 4,488 s each on 4 vCPUs (AMD EPYC).", "a learned potential's quench of 6 small cells in LAMMPS (81 atoms): 326 s on 4 vCPUs (AMD EPYC).", "r²SCAN relaxation, 6 runs (78 to 81 atoms): 34 to 111 s each on 16 vCPUs (Intel Xeon).", "r²SCAN single point, 6 runs (78 to 81 atoms): 7 to 17 s each on 16 vCPUs (Intel Xeon).", "HSE06 single point, 6 runs (78 to 81 atoms): 18 to 52 s each on 16 vCPUs (Intel Xeon)."]}